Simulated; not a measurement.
{"property": "how strain changes a point defect's energies", "host": "zircon-type HfSiO4", "formula": "HfSiO4", "defect": "Co on a site of Hf", "symbol": "Co_Hf", "method": "Plane-wave PAW DFT, in a supercell of 180 sites with one k-point away from Γ, Gaussian smearing of 0.01 eV and no symmetry, at 0 K and without vibrations, dispersion or spin–orbit coupling. Each charge starts from its own lowest site, structure and spin, which a search of many sites, rebonded shapes and random moves had found in r²SCAN and HSE06, without strain. HSE06 relaxed the atoms to 0.005 eV/Å without strain, and to 0.01 at each strain of the series. DD-r²SCAN and r²SCAN each moved the atoms again, without strain. Each method has its own lattice and elastic constants, and its cutoff's middle is 510 eV in HSE06, 570 eV in DD-r²SCAN and 570 eV in r²SCAN. DD-r²SCAN is a dielectric-dependent global hybrid on r²SCAN, whose 26.9% of exact exchange is the inverse of r²SCAN's optical permittivity. Each relaxed cell was searched for lower electronic states, with an open shell's net spin held. A strained one starts from the unstrained structure and magnetic order, so another form may come lower under strain. Dipoles come from the stress less the perfect supercell's, averaged over the defect's own symmetry. Charged formation energies have Kumagai and Oba's correction, with r²SCAN's static permittivity and its slope in the strain. Their dipoles take the band edge's own slope, in place of the program's estimated offset.", "known_error": "Against measurements, and as a share of their mean size, HSE06 missed the volumes of 12 dopants in Si, Ge, GaAs and diamond by 20% on average, the pressure shifts of 16 levels in Si, Ge, GaAs and InP by 19%, and the traceless dipoles of 6 defects in Si and diamond by 26%, with every clear sign right. Most of those levels' shifts are largely the band's own. No other host was checked, and so no oxide or nitride.", "definitions": "Strain and stress are positive in tension. The conventional cell's a lies along x and its b in the plane of x and y, and tensors are listed as xx, yy, zz, yz, xz and xy. The elastic dipole is minus the formation energy's slope in the strain, with the atoms' chemical potentials fixed. The relaxation volume is that energy's slope in the pressure, where 1 Å³ is 6.24 meV/GPa. It's the crystal's change of volume at a fixed number of sites. An atom's listed neighbours are only its nearest, and may leave out bonds that are over about a tenth longer. A charged defect's values depend on where its electrons go, and have the Fermi level tied to the valence band's top unless they name the conduction band. Where a strain splits either edge, dipoles and slopes take its mean, while the series takes the highest valence state and the lowest conduction one. Under biaxial strain the crystal is a film on the named plane with a free face, and under uniaxial stress a bar along the named direction with free sides, both by linear elasticity. Slopes are for the printed orientation under each equivalent plane or direction. The series takes at each sign the one that lowers the energy most, as if the defect could turn. Each charge is oriented and turned by itself, so the difference of two charges' printed slopes needn't be a level's. The values hold only for the printed form and its copies under the host's symmetry. Any form on an unlike site or along an unlike bond wasn't strained, though it can lie close in energy and have slopes of the other sign.", "notes": ["By the search it can also take the charge -3 and +1, at which it wasn't strained.", "All the methods share a supercell and k-point that needn't have the host's symmetry. Where an unpaired electron has nearly equal orbitals to choose from, that can pick one or turn the dipole.", "In r²SCAN the program doubted the state or energy of the charge 0 (changed_orbitals)."], "host_crystal": {"space_group": "I4_1/amd", "a_b_c_Å": {"HSE06": [6.591, 6.591, 5.958], "DD-r²SCAN": [6.552, 6.552, 5.937], "r²SCAN": [6.581, 6.581, 5.971]}, "volume_per_atom_Å3": {"HSE06": 10.78, "DD-r²SCAN": 10.62, "r²SCAN": 10.78}, "bulk_modulus_GPa": {"HSE06": 231, "DD-r²SCAN": 248, "r²SCAN": 235}, "elastic_constants_in_HSE06_GPa": {"C11": 438, "C12": 66, "C13": 155, "C33": 507, "C44": 116, "C66": 53}, "band_gap_eV": {"HSE06": 7.24, "DD-r²SCAN": 8.67, "r²SCAN": 5.99}, "gap_under_pressure_meV_per_GPa": {"HSE06": 24.6, "DD-r²SCAN": 24.3, "r²SCAN": 24.8}, "dipole_to_add_per_unit_charge_for_the_conduction_band_in_HSE06_eV": [5.8, 5.8, 5.3, 0.0, 0.0, 0.0]}, "states": [{"charge": 0, "net_spin_μB": 5, "structure_in_HSE06": {"point_group_within_0.04_Å": "1", "in_words": "One Co has 6 O at 1.97 to 2.13 Å, and lies 0.26 Å from a site of Hf, which in the perfect crystal has 8 neighbours at a mean 2.19 Å. The host's other largest moves are O by 0.31 Å. The largest moments, in μB, are 3.24 on Co, 0.68 on O, 0.12 on O and 0.12 on O.", "nearest_atoms_Å": ["Co 0.00 0.00 0.00", "O 1.97 0.01 0.16", "O -0.12 1.99 -0.62", "O -0.10 -1.99 -0.61", "O -0.10 -1.21 1.71", "O -0.10 1.22 1.71", "O -2.13 0.01 0.08", "O -1.43 -0.13 -2.40"]}, "Bader_charges_and_volumes_in_HSE06": "Co +1.89 e and 7.9 Å³; the perfect host's Hf +2.85 e and 9.4 Å³; the perfect host's O -1.54 e and 13.1 Å³; the perfect host's Si +3.30 e and 2.8 Å³", "elastic_dipole_eV": {"HSE06": [-3.6, -7.6, -0.3, -0.2, 0.4, -0.4], "DD-r²SCAN": [-3.7, -9.4, -0.6, -0.2, 0.7, -0.3], "r²SCAN": [-8.5, -8.5, -5.5, 0.0, 0.0, 0.0]}, "relaxation_volume_Å3": {"HSE06": -3.1, "DD-r²SCAN": -3.3, "r²SCAN": -5.3}, "slopes_of_the_formation_energy": {"meV_per_%_of_biaxial_strain": {"(0 0 1)": {"HSE06": 110, "DD-r²SCAN": 127, "r²SCAN": 136}}, "meV_per_%_of_strain_under_uniaxial_stress": {"[1 0 0]": {"HSE06": 31, "DD-r²SCAN": 30, "r²SCAN": 64}, "[0 1 0]": {"HSE06": 74, "DD-r²SCAN": 90, "r²SCAN": 64}}}}, {"charge": -1, "net_spin_μB": 4, "structure_in_HSE06": {"point_group_within_0.04_Å": "mm2", "in_words": "One Co has 6 O at 2.04 to 2.11 Å, and lies 0.24 Å from a site of Hf, which in the perfect crystal has 8 neighbours at a mean 2.19 Å. The largest moments, in μB, are 3.26 on Co, 0.12 on O, 0.12 on O and 0.10 on O.", "nearest_atoms_Å": ["Co 0.00 0.00 0.00", "O 2.03 0.00 0.15", "O -2.03 0.00 0.15", "O 0.00 2.00 -0.60", "O 0.00 -2.00 -0.60", "O 0.00 -1.22 1.73", "O 0.00 1.22 1.73"]}, "Bader_charges_and_volumes_in_HSE06": "Co +1.91 e and 7.8 Å³", "elastic_dipole_eV": {"HSE06": [-4.6, -8.4, 2.1, 0.0, 0.0, 0.0], "DD-r²SCAN": [-5.4, -10.0, 1.4, 0.0, 0.0, 0.0], "r²SCAN": [-4.1, -8.2, 2.3, 0.0, 0.0, 0.0]}, "relaxation_volume_Å3": {"HSE06": -3.2, "DD-r²SCAN": -3.6, "r²SCAN": -2.9}, "relaxation_volume_with_the_Fermi_level_at_the_conduction_band_Å3": {"HSE06": -7.2, "DD-r²SCAN": -7.5, "r²SCAN": -6.8}, "slopes_of_the_formation_energy": {"meV_per_%_of_biaxial_strain": {"(0 0 1)": {"HSE06": 143, "DD-r²SCAN": 163, "r²SCAN": 137}}, "meV_per_%_of_strain_under_uniaxial_stress": {"[1 0 0]": {"HSE06": 48, "DD-r²SCAN": 53, "r²SCAN": 44}, "[0 1 0]": {"HSE06": 87, "DD-r²SCAN": 102, "r²SCAN": 86}}}}, {"charge": -2, "net_spin_μB": 3, "structure_in_HSE06": {"point_group_within_0.04_Å": "m", "in_words": "One Co has 7 O at 2.05 to 2.38 Å, and lies on a site of Hf, which in the perfect crystal has 8 neighbours at a mean 2.19 Å. The largest moments, in μB, are 2.77 on Co.", "nearest_atoms_Å": ["Co 0.00 0.00 0.00", "O 0.00 -2.03 -0.29", "O 2.09 0.11 0.47", "O -2.09 0.11 0.47", "O 0.00 2.18 -0.27", "O 1.27 0.08 -1.94", "O -1.27 0.08 -1.94", "O 0.00 -1.15 2.08"]}, "Bader_charges_and_volumes_in_HSE06": "Co +1.52 e and 9.0 Å³", "elastic_dipole_eV": {"HSE06": [2.7, 4.0, 10.0, 1.2, 0.0, 0.0], "DD-r²SCAN": [2.2, 3.6, 9.9, 1.2, 0.0, 0.0], "r²SCAN": [1.8, 3.4, 9.2, 1.3, 0.0, 0.0]}, "relaxation_volume_Å3": {"HSE06": 3.3, "DD-r²SCAN": 2.9, "r²SCAN": 2.8}, "relaxation_volume_with_the_Fermi_level_at_the_conduction_band_Å3": {"HSE06": -4.6, "DD-r²SCAN": -4.9, "r²SCAN": -5.1}, "slopes_of_the_formation_energy": {"meV_per_%_of_biaxial_strain": {"(0 0 1)": {"HSE06": -6, "DD-r²SCAN": 2, "r²SCAN": 5}}, "meV_per_%_of_strain_under_uniaxial_stress": {"[1 0 0]": {"HSE06": 4, "DD-r²SCAN": 8, "r²SCAN": 11}, "[0 1 0]": {"HSE06": -10, "DD-r²SCAN": -6, "r²SCAN": -6}}}}], "levels": [{"transition": "(0/-1)", "above_the_valence_band_eV": {"HSE06": 0.89, "DD-r²SCAN": 1.62, "r²SCAN": 0.67}, "growth_of_its_distance_from_the_valence_band_meV_per_GPa": {"HSE06": -1, "DD-r²SCAN": -2, "r²SCAN": 15}, "growth_of_its_distance_from_the_conduction_band_meV_per_GPa": {"HSE06": 25, "DD-r²SCAN": 26, "r²SCAN": 9}}, {"transition": "(-1/-2)", "above_the_valence_band_eV": {"HSE06": 2.51, "DD-r²SCAN": 3.21, "r²SCAN": 2.13}, "growth_of_its_distance_from_the_valence_band_meV_per_GPa": {"HSE06": 41, "DD-r²SCAN": 41, "r²SCAN": 35}, "growth_of_its_distance_from_the_conduction_band_meV_per_GPa": {"HSE06": -16, "DD-r²SCAN": -17, "r²SCAN": -11}}], "agreement_of_the_methods": "Each of the defect's volumes and slopes has 3 methods. Of the 17 that aren't close to zero, they differ on the sign of 1 (the shift of (0/-1) from the valence band), and their range is a median 21% of the largest size. They differ on the order of the charges' volumes.", "series_in_HSE06": {"hydrostatic_pressure": {"volume_change_%": [-1.5, 0.0, 1.5], "pressure_GPa": [3.61, 0.0, -3.33], "band_gap_eV": [7.323, 7.238, 7.152], "charge_0": {"change_in_formation_energy_meV": [-75, 0, 58], "mean_distance_from_Co_to_its_6_nearest_O_Å": [2.064, 2.079, 2.095]}, "charge_-1": {"change_in_formation_energy_meV": [-79, 0, 61], "mean_distance_from_Co_to_its_6_nearest_O_Å": [2.063, 2.077, 2.092]}, "charge_-2": {"change_in_formation_energy_meV": [63, 0, -82], "mean_distance_from_Co_to_its_4_nearest_O_Å": [2.112, 2.138, 2.165]}, "(0/-1)_above_the_valence_band_eV": [0.891, 0.895, 0.897], "(-1/-2)_above_the_valence_band_eV": [2.653, 2.511, 2.368]}, "biaxial_strain_on_(0 0 1)": {"strain_%": [-2.0, -1.0, 0.0, 1.0, 2.0], "stress_GPa": [-9.11, -4.33, 0.0, 3.88, 7.31], "volume_change_per_unit_strain": 1.39, "band_gap_eV": [7.374, 7.32, 7.238, 7.15, 7.062], "rise_of_the_valence_top_beyond_its_mean_slope_meV": [-2, 1, 0, 5, 11], "charge_0": {"change_in_formation_energy_meV": [-294, -129, 0, 90, 136], "mean_distance_from_Co_to_its_6_nearest_O_Å": [2.038, 2.058, 2.079, 2.104, 2.136]}, "charge_-1": {"change_in_formation_energy_meV": [-347, -160, 0, 123, 214], "mean_distance_from_Co_to_its_6_nearest_O_Å": [2.043, 2.06, 2.077, 2.096, 2.116]}, "charge_-2": {"change_in_formation_energy_meV": [-53, -14, 0, -32, -101], "mean_distance_from_Co_to_its_4_nearest_O_Å": [2.067, 2.101, 2.138, 2.177, 2.22]}, "(0/-1)_above_the_valence_band_eV": [0.841, 0.863, 0.895, 0.927, 0.973], "(-1/-2)_above_the_valence_band_eV": [2.806, 2.658, 2.511, 2.356, 2.196]}, "uniaxial_stress_along_[1 0 0]_unless_another_is_named": {"strain_%": [-1.0, 0.0, 1.0], "stress_GPa": [-4.05, 0.0, 3.74], "volume_change_per_unit_strain": 0.66, "band_gap_eV": [7.277, 7.238, 7.197], "charge_0": {"direction": ["[0 1 0]", null, "[1 0 0]"], "change_in_formation_energy_meV": [-83, 0, 20], "mean_distance_from_Co_to_its_6_nearest_O_Å": [2.068, 2.079, 2.091]}, "charge_-1": {"direction": ["[0 1 0]", null, "[1 0 0]"], "change_in_formation_energy_meV": [-98, 0, 41], "mean_distance_from_Co_to_its_6_nearest_O_Å": [2.068, 2.077, 2.085]}, "charge_-2": {"direction": ["[1 0 0]", null, "[0 1 0]"], "change_in_formation_energy_meV": [-14, 0, -22], "mean_distance_from_Co_to_its_4_nearest_O_Å": [2.121, 2.138, 2.157]}, "(0/-1)_above_the_valence_band_eV": [0.88, 0.895, 0.915], "(-1/-2)_above_the_valence_band_eV": [2.595, 2.511, 2.448]}}, "run_times": ["HSE06 relaxation and search for lower states of the perfect supercell, in the DFT code (180 atoms): 38 s on one H200.", "HSE06 relaxation and search for lower states, in the DFT code, 3 runs (180 atoms): 2,075 to 9,394 s each on 16 vCPUs (Intel Xeon).", "HSE06 relaxations and searches for lower states under strain of the perfect supercell, in the DFT code, 4 runs (180 atoms): 69 to 143 s each on one H200.", "HSE06 relaxations and searches for lower states under strain, in the DFT code (180 atoms): 457 s on one H100.", "HSE06 relaxations and searches for lower states under strain, in the DFT code, 2 runs (180 atoms): 16,544 to 17,497 s each on 16 vCPUs (AMD EPYC, Intel Xeon).", "DD-r²SCAN relaxation and search for lower states of the perfect supercell, in the DFT code (180 atoms): 55 s on one H200.", "DD-r²SCAN relaxation and search for lower states, in the DFT code, 3 runs (180 atoms): 74 to 108 s each on one H100.", "r²SCAN relaxation and search for lower states of the perfect supercell, in the DFT code (180 atoms): 201 s on 16 vCPUs (AMD EPYC).", "r²SCAN relaxation and search for lower states, in the DFT code, 3 runs (180 atoms): 415 to 493 s each on 16 vCPUs (AMD EPYC 9755)."]}